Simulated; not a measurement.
{"material": "Fm-3m Co₂MnAl(100) on P4/nmm BiOCl(001)", "family": "metals on semiconductors and insulators", "design": {"substrate": "BiOCl", "film": "Co2MnAl", "fit": 1}, "method": "One abrupt interface between two stoichiometric slabs in vacuum, at 0 K, with the film strained to the substrate. Indices are on the axes of each space group's standard setting. Each crystal was relaxed beforehand in r²SCAN+rVV10 in VASP. The learned potential PET-MAD ranked its faces and endings, and with D3 chose the arrangement, and but for magnetic metals and some other magnets set the film's thinning and inner displacements and each slab's far face, which DFT holds as they are. r²SCAN+rVV10 in our DFT code (PAW, 480 eV, dipole correction) relaxed up to 6 Å on each side of the interface, and the same atoms of each slab alone, for up to three pairs of endings. The values are those of the pair with the highest work of separation less the cost of its two cuts, which is the potential's less what the bare slabs gain in DFT. Band edges are those of the unstrained bulk crystals in HSE06, plus any spin–orbit shift, lined up by the atoms' potentials in each slab's middle, and followed to the interface along any field there. The spin–orbit shifts of BiOCl are HSE06's own, on that build. They're how far the whole zone's edges move, against the mean potential, when the coupling is turned on.", "check_against_measurements": {"summary": "The barriers were compared with published measurements on 249 pairs, whatever face was measured and with a pair's two barriers related by its measured gap, and were 0.45 eV off for electrons and 0.53 for holes (root mean square), with the largest misses on wide gaps. Their differences between two substrates under one metal beat predicting none, though for electrons only narrowly without the gaps of over 5 eV, but those between two metals on one substrate didn't: they were 0.44 eV off against 0.38, though 70% of those measured at 0.2 eV or more had the right sign. The works were compared with those of 62 pairs, mostly from liquid drops on ceramics or glass and then raised by 28% (the median by which the solid metals' calculated surface energies exceed their liquids' measured surface tensions), and were 0.76 J/m² too high on average, most of all on nitrides, SiC and diamond, and their differences were worse than predicting none (1.04 against 0.54 J/m²). The dipole is unchecked. Where two metals' barriers were calculated to differ by 0.65 eV or more, the measured difference was typically a third of that, so a ranking of metals is the calculation's, and may not hold in real contacts. The 25 electron barriers that were calculated at 0.6 eV or less, with 1.5 eV or more for holes, were 0.5 eV too low on average. About a fifth of the library was added after this comparison: most of its magnets, ordered alloys and semimetals, every crystal of over 24 atoms, and those with Pr, Nd or a noble gas. Eleven electron barriers with those metals, seven of them Cr's, were then 0.77 eV off, or 0.43 without Cr on BN, which was 2.2 eV too low. Three more were stopped unfinished.", "properties": {"electron barrier": {"bar": "missed, with an error in a change of substrate of 0.63 eV, against a bar of 0.40 and 1.31 for predicting no change", "least_change_taken_as_resolved": "0.65 eV"}, "hole barrier": {"bar": "missed, with an error in a change of substrate of 0.80 eV, against a bar of 0.40 and 1.71 for predicting no change", "least_change_taken_as_resolved": "0.8 eV"}}, "failed": {"a barrier's change between two metals on one substrate": "an error of 0.44 eV, against a bar of 0.40 and 0.38 for predicting no change", "work of separation": "an error in a change of 1.04 J/m², against a bar of 0.45 and 0.54 for predicting no change"}}, "known_limit": "Against measurements of liquid metals on crystals with a gap, this method's works of separation did worse than predicting no change. They are those of ideal, clean faces, and can be many times the measured ones, above all on diamond, SiC and nitrides.", "warnings": ["r²SCAN often makes a magnetic metal's moments too large, as it may Co₂MnAl's.", "Nothing tests how far the two crystals would react in time, or whether this interface could be grown. Other faces, endings or oxygen contents can give very different values."], "caution": "Some of these results are doubtful; see the notes after them.", "substrate": {"formula": "BiOCl", "space_group": "P4/nmm", "lattice_lengths_A": [3.893, 3.893, 7.352], "face": "(001)", "cells_in_the_ending": 1, "outer_planes_before_relaxing": "Cl, Bi at 1.3 Å, O₂ at 2.6 Å", "on_the_relaxed_bare_face": "each element's outermost atom lies at a depth of 0.0 Å for Cl, 1.4 Å for Bi and 2.6 Å for O", "hse06_gap_eV": 3.24, "r2scan_rvv10_gap_without_spin_orbit_coupling_eV": 3.0, "spin_orbit_coupling_included": true, "bare_ionisation_energy_eV": 8.23, "bare_electron_affinity_eV": 4.99}, "film": {"formula": "Co2MnAl", "space_group": "Fm-3m", "lattice_lengths_A": [5.646, 5.646, 5.646], "face": "(100)", "cells_in_the_ending": 1, "outer_planes_before_relaxing": "Co₂, MnAl at 1.4 Å, Co₂ at 2.8 Å", "on_the_relaxed_bare_face": "each element's outermost atom lies at a depth of 0.0 Å for Co, 1.6 Å for Al and 1.6 Å for Mn", "note": "The lattice lengths are the unstrained crystal's, and the bare levels the strained film's.", "bare_work_function_eV": 4.35}, "fit": "1 cell of Co₂MnAl(100) on 1 of BiOCl(001), with [01-1] along [100], in 15.2 Å² and 38 atoms; the film is strained by −2.5% and −2.5% in the plane and +2.7% along its normal", "values": {"electron_barrier_eV": null, "hole_barrier_eV": null, "work_of_separation_J_per_m2": 0.71, "shortest_distance_across_A": 2.38, "interface_dipole_eV": null}, "standard_errors": {"electron_barrier_eV": null, "hole_barrier_eV": null, "interface_dipole_eV": null}, "definitions": {"electron_barrier_eV": "The substrate's conduction edge less the Fermi level.", "hole_barrier_eV": "The Fermi level less the substrate's valence edge.", "work_of_separation_J_per_m2": "The energy to part the interface into two relaxed slabs, with the film still strained.", "shortest_distance_across_A": "The shortest distance between an atom of the substrate and one of the film.", "interface_dipole_eV": "How far joining raises the film's levels against the substrate's, from where a common vacuum level puts them.", "standard_errors": "Rough allowances for tied endings, a field in a slab, charge in r²SCAN's bands or a semimetal's gap on the k-mesh. They aren't statistical, and leave out the method's own error."}, "search": ["the learned potential PET-MAD, with D3's dispersion, relaxed 32 placings of 2 pairs of endings, and has a work of separation of 0.88 J/m² for this one", "BiOCl ends, before relaxing and in one cell of its face, in Cl, Bi at 1.3 Å, O₂ at 2.6 Å", "Co₂MnAl ends, before relaxing and in one cell of its face, in Co₂, MnAl at 1.4 Å, Co₂ at 2.8 Å", "the potential has no spin, and was given Ni in place of Co and Cr in place of Mn", "in the search, magnetic Co₂MnAl kept its bulk's structure throughout"], "other_endings": null, "bonding": "shortest distance across 2.38 Å (Co–Cl, the film's atom first); contacts within 1.17 times their covalent radii and 0.7 Å of both atoms' shortest: Co–Cl 6.6 per nm² at 2.38 Å", "magnetism": ["bulk Co₂MnAl is ferromagnetic, with 0.8 µB on Co and 2.9 µB on Mn and 4.1 µB for each formula unit, which came lowest from 10 collinear starts in VASP's r²SCAN before it was relaxed, by 54 meV for each magnetic atom; longer and non-collinear orders weren't tried, and the real crystal's may differ", "in our DFT code's spheres, which differ from VASP's, its magnetic atoms nearest the interface have 1.8 µB on Co, against 1.8 µB on Co at the bare face; inside the slab they have 2.8 µB on Mn and 0.9 µB on Co", "with spins started as in the bulk, the joined cell has 24.7 µB, and its parts 24.8"], "moments_of_the_structures_atoms_bohr_magnetons": [0.0, 0.0, 0.0, 0.0, 0.0, 0.0, 0.0, 0.0, 0.0, 0.0, 0.0, 0.0, -0.0, 0.0, 0.0, 0.0, -0.0, 0.0, 3.58, -0.07, 1.12, 1.12, 2.8, -0.1, 0.89, 0.89, 2.79, -0.1, 0.86, 0.87, 2.78, -0.1, 0.99, 1.0, 3.12, -0.11, 1.82, 1.76], "structure": {"cell_A": [[3.893, 0.0, 0.0], [0.0, 3.893, 0.0], [0.0, 0.0, 50.4]], "symbols": "Cl Bi O O Bi Cl Cl Bi O O Bi Cl Cl Bi O O Bi Cl Mn Al Co Co Mn Al Co Co Mn Al Co Co Mn Al Co Co Mn Al Co Co", "substrate_atoms": 18, "positions_from_the_learned_potential_A": [[1.95, 0.0, 7.6], [3.89, 1.95, 8.98], [3.89, 0.0, 10.23], [1.94, 1.95, 10.23], [1.94, 0.0, 11.48], [0.0, 1.95, 12.82], [1.95, 0.0, 15.0], [0.0, 1.95, 16.33], [0.0, 0.0, 17.58], [1.95, 1.95, 17.58], [1.95, 0.0, 18.84], [0.0, 1.95, 20.17], [1.95, 0.0, 22.35], [0.0, 1.95, 23.57], [0.01, 0.01, 24.87], [1.95, 1.95, 24.88], [1.95, 0.01, 26.07], [3.89, 1.96, 27.49], [3.89, 0.13, 42.8], [1.94, 2.08, 42.8], [1.94, 0.13, 41.35], [3.89, 2.08, 41.35], [1.94, 2.08, 39.9], [3.89, 0.13, 39.9], [3.89, 2.08, 38.45], [1.94, 0.13, 38.45], [3.89, 0.13, 37.0], [1.94, 2.08, 37.0], [1.94, 0.13, 35.55], [3.89, 2.08, 35.55], [1.94, 2.08, 34.1], [3.89, 0.13, 34.1], [3.89, 2.08, 32.65], [1.94, 0.13, 32.65], [3.89, 0.13, 31.2], [1.94, 2.08, 31.2], [1.94, 0.13, 29.75], [3.89, 2.08, 29.75]], "relaxed_positions_A": [[1.95, 0.0, 7.6], [3.89, 1.95, 8.98], [3.89, 0.0, 10.23], [1.94, 1.95, 10.23], [1.94, 0.0, 11.48], [0.0, 1.95, 12.82], [1.95, 0.0, 15.0], [0.0, 1.95, 16.33], [0.0, 0.0, 17.58], [1.95, 1.95, 17.58], [1.95, 0.0, 18.84], [0.0, 1.95, 20.17], [1.95, 0.0, 22.35], [-0.0, 1.95, 23.68], [0.0, 0.0, 24.94], [1.95, 1.95, 24.94], [1.95, 0.0, 26.18], [3.89, 1.96, 27.53], [3.89, 0.08, 43.18], [1.94, 2.02, 43.18], [1.94, 0.08, 41.73], [3.89, 2.02, 41.73], [1.94, 2.02, 40.28], [3.89, 0.08, 40.28], [3.89, 2.02, 38.83], [1.94, 0.08, 38.83], [3.89, 0.08, 37.38], [1.94, 2.02, 37.38], [1.94, 0.08, 35.93], [3.89, 2.02, 35.93], [1.94, 2.02, 34.47], [3.89, 0.08, 34.48], [3.89, 2.02, 33.02], [1.94, 0.08, 33.02], [3.89, 0.08, 31.58], [1.94, 2.02, 31.56], [1.94, 0.08, 29.99], [3.89, 2.02, 29.91]], "largest_force_eV_per_A": 0.053}, "notes_on_the_results": {"warnings": ["The Fermi level has reached r²SCAN's own conduction band, whose carriers hold it back, so the barriers are less sure. The edges are read just behind the relaxed atoms.", "The comparison with measurements had no search of the whole zone, and took every spin–orbit shift from r²SCAN, so it doesn't test how the edges of BiOCl are found here."], "why_null": "Values of electron_barrier_eV, hole_barrier_eV, interface_dipole_eV and other_endings that aren't known to be sound are left out."}, "run_times": ["structure search with the learned potential PET-MAD and D3 (38 atoms): 122 s on 16 vCPUs (AMD EPYC).", "r²SCAN+rVV10 potentials and edges of a bulk crystal in our DFT code (6 atoms): 4 s on 16 vCPUs (AMD EPYC).", "HSE06 band edges of a bulk crystal in our DFT code (6 atoms): 6 s on 16 vCPUs (AMD EPYC).", "r²SCAN+rVV10 relaxation of a slab in our DFT code, 5 runs (18 to 38 atoms): 23 to 648 s each on 16 vCPUs (AMD EPYC, Intel Xeon).", "r²SCAN+rVV10 single point of a slab in our DFT code, 5 runs (18 to 38 atoms): 26 to 214 s each on 16 vCPUs (AMD EPYC, Intel Xeon).", "HSE06 band edges of BiOCl, at listed points and over the zone, in our DFT code (6 atoms): 12 s on 16 vCPUs (AMD EPYC).", "HSE06 band edges of BiOCl over the zone, without and with spin–orbit coupling, each started from r²SCAN, in our DFT code (6 atoms): 32 s on 16 vCPUs (Intel Xeon)."]}